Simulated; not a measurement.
{"material": "amorphous Mg₅₉Si₄₁ oxide", "family": "silicate, aluminate and oxynitride glasses", "design": {"Al": 0, "Mg": 59, "Sr": 0, "La": 0, "Y": 0, "Sc": 0, "Ta": 0, "Ti": 0, "nitrogen": 0}, "nominal_atomic_percent": {"Mg": 24.48, "Si": 17.01, "O": 58.51}, "method": "One small cell of this glass, which a learned potential quenched from the melt. r²SCAN in the DFT code relaxed the atoms without spin, in a cell whose volume the potential had set, and HSE06 was run on the result. A gap lies between a cell's highest filled and lowest empty levels at Γ, so tail and defect states count. The formation energy is from the elements' crystals and O₂ and N₂ molecules, with no correction. The quench is many orders of magnitude faster than any real melt's, and the glass has no hydrogen or pores, so a deposited film may be denser or lighter. This composition may crystallise or unmix when it is really melted.", "check_against_measurements": "None of these values has been checked against measurements.", "atoms_in_the_cell": {"Mg": 20, "O": 48, "Si": 14}, "shows_crystalline_order": false, "formation_energy_ev_per_atom": -2.944, "r2scan_gap_ev": 4.117, "hse06_gap_ev": 5.194, "relaxation": {"converged": true, "steps": 6, "energy_change_ev": -0.064, "largest_force_left_ev_per_angstrom": 0.024}, "structure_from_the_learned_potential": {"cubic_cell_side_angstrom": 10.01, "positions_angstrom": {"Mg": [[1.947, 2.868, 3.05], [2.635, 5.034, 0.752], [1.833, 7.287, 6.054], [6.867, 5.588, 0.122], [0.499, 1.022, 8.625], [1.759, 9.776, 0.958], [0.299, 5.111, 8.373], [6.595, 4.893, 4.907], [8.963, 8.217, 4.639], [3.726, 5.476, 3.65], [6.112, 2.227, 9.732], [5.789, 0.369, 2.766], [7.889, 1.726, 7.219], [8.576, 7.699, 7.949], [9.256, 0.993, 2.492], [8.986, 7.595, 1.472], [3.879, 9.796, 8.338], [4.609, 6.824, 7.305], [4.952, 2.075, 5.515], [9.541, 3.918, 5.326]], "O": [[6.509, 0.905, 6.094], [3.997, 4.183, 2.131], [4.821, 1.741, 8.364], [5.235, 8.724, 7.007], [2.421, 6.353, 2.494], [5.889, 9.488, 9.917], [7.754, 1.034, 9.107], [6.597, 4.41, 1.892], [3.208, 3.893, 9.194], [9.387, 0.066, 4.263], [0.962, 9.114, 9.234], [2.805, 8.572, 3.769], [3.469, 3.155, 6.672], [5.331, 6.854, 9.876], [6.09, 5.516, 6.763], [4.285, 0.789, 4.181], [1.513, 6.329, 9.533], [8.276, 5.772, 8.287], [7.842, 8.506, 6.323], [3.512, 8.933, 0.311], [1.848, 0.446, 5.285], [8.358, 4.662, 3.891], [5.604, 3.358, 4.097], [8.835, 3.057, 1.747], [7.907, 3.679, 6.558], [2.166, 0.903, 2.663], [1.288, 3.722, 1.444], [0.331, 1.28, 0.742], [6.121, 8.945, 4.438], [5.546, 6.319, 3.942], [5.415, 8.344, 2.146], [0.686, 8.393, 2.042], [0.295, 2.409, 4.332], [9.733, 1.206, 6.724], [2.869, 7.963, 7.743], [8.256, 8.383, 9.786], [3.257, 5.863, 6.025], [8.607, 5.679, 1.259], [5.587, 2.026, 1.684], [2.604, 4.016, 4.429], [2.4, 1.338, 8.425], [0.699, 7.25, 4.446], [1.021, 4.484, 6.551], [7.827, 7.551, 3.139], [6.617, 3.976, 8.971], [7.682, 0.131, 1.691], [9.928, 3.306, 9.148], [0.416, 7.278, 7.436]], "Si": [[6.247, 7.657, 3.418], [2.815, 0.19, 3.965], [6.414, 9.283, 6.056], [7.2, 4.709, 7.645], [5.367, 3.429, 2.465], [0.141, 2.92, 0.671], [3.42, 2.603, 8.297], [7.499, 9.784, 0.107], [2.549, 4.372, 5.987], [8.216, 4.502, 2.291], [1.501, 7.708, 8.647], [4.957, 8.273, 0.54], [1.614, 7.586, 3.115], [0.298, 1.02, 5.209]]}}, "structure_relaxed_by_dft": {"cubic_cell_side_angstrom": 10.01, "positions_angstrom": {"Mg": [[2.1, 2.902, 2.937], [2.602, 5.045, 0.721], [1.846, 7.306, 6.038], [6.823, 5.585, 0.134], [0.531, 1.06, 8.619], [1.754, 9.776, 0.964], [0.278, 5.099, 8.369], [6.589, 4.884, 4.897], [8.972, 8.185, 4.645], [3.698, 5.47, 3.671], [6.097, 2.219, 9.718], [5.798, 0.356, 2.79], [7.913, 1.735, 7.238], [8.583, 7.706, 7.961], [9.275, 1.046, 2.554], [8.998, 7.582, 1.484], [3.867, 9.792, 8.326], [4.589, 6.827, 7.298], [4.953, 2.05, 5.582], [9.551, 3.909, 5.278]], "O": [[6.554, 0.89, 6.095], [3.936, 4.091, 2.189], [4.854, 1.743, 8.284], [5.243, 8.731, 6.999], [2.449, 6.365, 2.476], [5.902, 9.529, 9.936], [7.765, 1.052, 9.135], [6.542, 4.422, 1.908], [3.289, 3.869, 9.239], [9.413, 0.012, 4.282], [0.976, 9.123, 9.235], [2.789, 8.575, 3.805], [3.455, 3.171, 6.674], [5.339, 6.885, 9.859], [6.091, 5.516, 6.762], [4.289, 0.794, 4.216], [1.507, 6.333, 9.499], [8.281, 5.777, 8.269], [7.838, 8.477, 6.32], [3.521, 8.945, 0.302], [1.851, 0.493, 5.286], [8.339, 4.67, 3.873], [5.599, 3.332, 4.129], [8.798, 3.068, 1.727], [7.904, 3.678, 6.55], [2.209, 0.905, 2.652], [1.253, 3.76, 1.425], [0.324, 1.293, 0.772], [6.137, 8.947, 4.428], [5.525, 6.312, 3.944], [5.418, 8.334, 2.145], [0.702, 8.381, 2.048], [0.22, 2.37, 4.279], [9.743, 1.209, 6.726], [2.871, 7.969, 7.735], [8.271, 8.405, 9.808], [3.237, 5.854, 6.02], [8.565, 5.676, 1.23], [5.58, 2.01, 1.697], [2.535, 4.017, 4.428], [2.433, 1.343, 8.433], [0.704, 7.215, 4.434], [0.994, 4.474, 6.56], [7.823, 7.517, 3.151], [6.623, 3.976, 8.96], [7.698, 0.148, 1.73], [9.934, 3.277, 9.133], [0.42, 7.312, 7.417]], "Si": [[6.24, 7.647, 3.417], [2.813, 0.198, 3.975], [6.428, 9.274, 6.048], [7.208, 4.712, 7.637], [5.35, 3.397, 2.498], [0.116, 2.92, 0.67], [3.451, 2.607, 8.297], [7.519, 9.806, 0.141], [2.514, 4.367, 5.985], [8.178, 4.507, 2.273], [1.497, 7.719, 8.63], [4.972, 8.3, 0.534], [1.622, 7.58, 3.116], [0.285, 1.018, 5.206]]}}, "run_times": ["a learned potential's quench at 7 K/ps in LAMMPS, 4 melts to a run, 4 runs (400 atoms): 3,499 to 4,893 s each on 4 vCPUs (AMD EPYC).", "a learned potential's quench of 6 small cells in LAMMPS (82 atoms): 333 s on 4 vCPUs (AMD EPYC).", "r²SCAN relaxation, 6 runs (82 atoms): 9 to 29 s each on 16 vCPUs (AMD EPYC, Intel Xeon).", "r²SCAN single point, 6 runs (82 atoms): 4 to 10 s each on 16 vCPUs (AMD EPYC, Intel Xeon).", "HSE06 single point, 6 runs (82 atoms): 12 to 24 s each on 16 vCPUs (AMD EPYC, Intel Xeon)."]}